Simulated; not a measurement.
{"material": "P4₂/nmc HfO₂(100) on P4₂/mnm MgH₂(110)", "family": "junctions of semiconductors and insulators", "design": {"substrate": "MgH2", "film": "HfO2 P4_2/nmc", "fit": 1}, "method": "One abrupt interface between two stoichiometric slabs in vacuum, at 0 K, with the film strained to the substrate. Indices are on the axes of each space group's standard setting. Each crystal was relaxed beforehand in r²SCAN+rVV10 in VASP. The learned potential PET-MAD ranked its faces and endings, and with D3 chose the arrangement, and but for magnetic metals and some other magnets set the film's thinning and inner displacements and each slab's far face, which DFT holds as they are. r²SCAN+rVV10 in our DFT code (PAW, 480 eV, dipole correction) relaxed up to 6 Å on each side of the interface, and the same atoms of each slab alone, for up to three pairs of endings. The values are those of the pair with the highest work of separation less the cost of its two cuts, which is the potential's less what the bare slabs gain in DFT. Band edges are those of the unstrained bulk crystals in HSE06, plus any spin–orbit shift from r²SCAN in VASP, lined up by the atoms' potentials in each slab's middle, and followed to the interface along any field there.", "check_against_measurements": {"summary": "The valence offsets were compared with published measurements on 103 pairs, whatever face was measured, and the conduction offsets on 40, many of them derived from measured gaps. They were 0.91 and 0.93 eV off (root mean square). Half of the valence offsets were within 0.38 eV, but 19 missed by over 1 eV, and the worst by 3.9 eV. Sorted afterwards, those with a face that is said to be made neutral by a partly filled plane, or with a warning of a field, did no better than predicting no change, and those with a gap of over 6 eV were about 1.2 eV off. The work and the dipole are unchecked. About a fifth of the library was added after this comparison: most of its magnets, ordered alloys and semimetals, every crystal of over 24 atoms, and those with Pr, Nd or a noble gas.", "properties": {"valence offset": {"bar": "missed, with a mean error in a change of 0.92 eV, against a bar of 0.35 and 1.76 for predicting no change", "least_change_taken_as_resolved": "0.95 eV"}, "conduction offset": {"bar": "missed, with a mean error in a change of 0.70 eV, against a bar of 0.35 and 1.42 for predicting no change", "least_change_taken_as_resolved": "0.95 eV"}}}, "warnings": ["Nothing tests how far the two crystals would react in time, or whether this interface could be grown. Other faces, endings or oxygen contents can give very different values."], "caution": "Some of these results are doubtful; see the notes after them.", "substrate": {"formula": "MgH2", "space_group": "P4_2/mnm", "lattice_lengths_A": [4.468, 4.468, 2.988], "face": "(110)", "cells_in_the_ending": 1, "outer_planes_before_relaxing": "H, Mg₂H₂ at 1.2 Å, H at 2.5 Å", "on_the_relaxed_bare_face": "each element's outermost atom lies at a depth of 0.0 Å for H and 1.1 Å for Mg", "hse06_gap_eV": 4.88, "r2scan_rvv10_gap_without_spin_orbit_coupling_eV": 4.37, "spin_orbit_coupling_included": false, "bare_ionisation_energy_eV": 7.3, "bare_electron_affinity_eV": 2.42}, "film": {"formula": "HfO2", "space_group": "P4_2/nmc", "lattice_lengths_A": [3.564, 3.564, 5.152], "face": "(100)", "cells_in_the_ending": 1, "outer_planes_before_relaxing": "HfO₂, HfO₂ at 1.8 Å", "on_the_relaxed_bare_face": "each element's outermost atom lies at a depth of 0.0 Å for O and 0.3 Å for Hf", "note": "The lattice lengths are the unstrained crystal's, and the bare levels the strained film's.", "hse06_gap_eV": 6.3, "r2scan_rvv10_gap_without_spin_orbit_coupling_eV": 5.16, "spin_orbit_coupling_included": true, "bare_ionisation_energy_eV": 7.0, "bare_electron_affinity_eV": 0.69}, "fit": "3 cells of HfO₂(100) on 3 of MgH₂(110), with [011] along [1-10], in 56.6 Å² and 207 atoms; the film is strained by +2.6% and +0.2% in the plane and −1.4% along its normal", "values": {"valence_offset_eV": -0.87, "conduction_offset_eV": 0.55, "work_of_separation_J_per_m2": 1.32, "shortest_distance_across_A": 1.91, "interface_dipole_eV": -1.18, "alignment": "straddling (type I), with the lower conduction edge in MgH₂ and the higher valence edge in MgH₂"}, "standard_errors": {}, "definitions": {"valence_offset_eV": "The film's valence edge less the substrate's.", "conduction_offset_eV": "The film's conduction edge less the substrate's.", "work_of_separation_J_per_m2": "The energy to part the interface into two relaxed slabs, with the film still strained.", "shortest_distance_across_A": "The shortest distance between an atom of the substrate and one of the film.", "interface_dipole_eV": "How far joining raises the film's levels against the substrate's, from where a common vacuum level puts them."}, "search": ["the learned potential PET-MAD, with D3's dispersion, relaxed 32 placings, and has a work of separation of 1.33 J/m² for this one", "MgH₂ ends, before relaxing and in one cell of its face, in H, Mg₂H₂ at 1.2 Å, H at 2.5 Å", "HfO₂ ends, before relaxing and in one cell of its face, in HfO₂, HfO₂ at 1.8 Å"], "other_endings": [], "bonding": "shortest distance across 1.91 Å (Hf–H, the film's atom first); contacts within 1.17 times their covalent radii and 0.7 Å of both atoms' shortest: Hf–H 8.8 per nm² at 1.91–2.27 Å, O–Mg 8.8 per nm² at 2.01–2.12 Å", "structure": {"cell_A": [[0.0, 6.318, 0.0], [-8.963, 0.0, 0.0], [0.0, 0.0, 50.4]], "symbols": "H Mg Mg H H H H Mg Mg H H H H Mg Mg H H H H Mg Mg H H H H Mg Mg H H H H Mg Mg H H H H Mg Mg H H H H Mg Mg H H H H Mg Mg H H H H Mg Mg H H H H Mg Mg H H H H Mg Mg H H H H Mg Mg H H H H Mg Mg H H H H Mg Mg H H H H Mg Mg H H H H Mg Mg H H H H Mg Mg H H H Hf O O Hf O O Hf O O Hf O O Hf O O Hf O O Hf O O Hf O O Hf O O Hf O O Hf O O Hf O O Hf O O Hf O O Hf O O Hf O O Hf O O Hf O O Hf O O Hf O O Hf O O Hf O O Hf O O Hf O O Hf O O Hf O O Hf O O Hf O O Hf O O Hf O O Hf O O Hf O O Hf O O", "substrate_atoms": 108, "positions_from_the_learned_potential_A": [[-5.96, 6.31, 6.58], [-5.97, 3.15, 8.04], [-4.47, 6.31, 7.68], [-4.48, 1.96, 7.81], [-4.48, 4.33, 7.79], [-5.97, 6.31, 9.1], [-5.97, 3.16, 9.88], [-5.97, 6.31, 11.01], [-4.48, 3.15, 11.12], [-4.48, 5.07, 11.08], [-4.48, 1.24, 11.08], [-5.98, 3.16, 12.29], [-5.98, 0.0, 12.99], [-5.98, 3.16, 14.22], [-4.48, 0.0, 14.22], [-4.48, 1.93, 14.22], [-4.48, 4.39, 14.22], [-5.98, 0.0, 15.45], [-5.98, 3.16, 16.15], [-5.98, 0.0, 17.38], [-4.48, 3.16, 17.38], [-4.48, 5.08, 17.38], [-4.48, 1.23, 17.38], [-5.98, 3.16, 18.61], [-5.98, 0.0, 19.3], [-5.92, 3.18, 20.48], [-4.48, 0.01, 20.59], [-4.47, 1.91, 20.4], [-4.46, 4.43, 20.44], [-5.92, 6.27, 21.78], [-5.73, 3.03, 22.33], [-6.09, 6.18, 23.99], [-4.28, 3.4, 23.77], [-4.5, 5.25, 23.54], [-4.69, 1.29, 24.25], [-6.05, 3.66, 24.49], [-2.98, 6.31, 6.58], [-2.98, 3.15, 8.04], [-1.48, 6.31, 7.68], [-1.49, 1.96, 7.81], [-1.49, 4.33, 7.79], [-2.99, 6.31, 9.1], [-2.99, 3.16, 9.88], [-2.99, 6.31, 11.01], [-1.49, 3.15, 11.12], [-1.49, 5.07, 11.08], [-1.49, 1.24, 11.08], [-2.99, 3.16, 12.29], [-2.99, 0.0, 12.99], [-2.99, 3.16, 14.22], [-1.49, 0.0, 14.22], [-1.49, 1.93, 14.22], [-1.49, 4.39, 14.22], [-2.99, 0.0, 15.45], [-2.99, 3.16, 16.15], [-2.99, 0.0, 17.38], [-1.49, 3.16, 17.38], [-1.49, 5.08, 17.38], [-1.49, 1.23, 17.38], [-2.99, 3.16, 18.61], [-2.99, 0.0, 19.3], [-2.99, 3.16, 20.58], [-1.52, 0.01, 20.44], [-1.51, 1.91, 20.46], [-1.48, 4.4, 20.55], [-2.9, 0.15, 21.88], [-3.11, 3.2, 22.4], [-3.01, 6.32, 23.81], [-0.94, 2.92, 24.66], [-1.55, 4.84, 23.81], [-0.64, 0.61, 24.48], [-2.64, 1.98, 24.36], [-8.95, 6.31, 6.58], [-8.96, 3.15, 8.04], [-7.46, 6.31, 7.68], [-7.47, 1.96, 7.81], [-7.47, 4.33, 7.79], [-8.96, 6.31, 9.1], [-8.96, 3.16, 9.88], [-8.96, 6.31, 11.01], [-7.47, 3.15, 11.12], [-7.47, 5.07, 11.08], [-7.47, 1.24, 11.08], [0.0, 3.16, 12.29], [0.0, 0.0, 12.99], [0.0, 3.16, 14.22], [-7.47, 0.0, 14.22], [-7.47, 1.93, 14.22], [-7.47, 4.39, 14.22], [0.0, 0.0, 15.45], [0.0, 3.16, 16.15], [0.0, 0.0, 17.38], [-7.47, 3.16, 17.38], [-7.47, 5.08, 17.38], [-7.47, 1.23, 17.38], [0.0, 3.16, 18.61], [0.0, 0.0, 19.3], [-0.05, 3.12, 20.56], [-7.42, 6.31, 20.56], [-7.47, 1.93, 20.65], [-7.51, 4.36, 20.65], [-0.07, 0.01, 21.61], [-0.14, 2.95, 22.61], [-8.9, 5.79, 23.29], [-7.3, 2.76, 23.19], [-7.48, 4.75, 23.47], [-7.44, 0.89, 23.27], [-7.97, 2.53, 24.9], [-0.87, 5.74, 43.5], [-3.0, 5.88, 43.82], [-1.59, 1.53, 43.77], [-3.82, 4.73, 42.25], [-1.65, 4.63, 42.0], [-0.11, 0.45, 41.97], [-0.66, 6.08, 40.08], [-2.66, 0.07, 40.06], [-1.14, 2.13, 40.24], [-3.57, 5.08, 38.42], [-1.5, 4.84, 38.42], [-8.96, 0.65, 38.42], [-0.61, 6.11, 36.67], [-2.68, 0.02, 36.67], [-1.19, 2.11, 36.67], [-3.57, 5.08, 34.91], [-1.5, 4.84, 34.91], [-8.96, 0.65, 34.91], [-0.61, 6.11, 33.15], [-2.68, 0.02, 33.15], [-1.19, 2.11, 33.15], [-3.57, 5.08, 31.39], [-1.5, 4.84, 31.39], [-8.96, 0.65, 31.39], [-0.68, 6.15, 29.69], [-2.65, 0.14, 29.87], [-1.06, 2.05, 29.58], [-3.82, 4.82, 27.56], [-1.75, 4.99, 27.91], [-8.72, 0.26, 27.85], [-0.92, 6.16, 26.31], [-2.92, 6.2, 25.86], [-1.32, 1.9, 26.39], [-3.85, 1.53, 43.5], [-5.99, 1.67, 43.82], [-4.58, 3.63, 43.77], [-6.8, 0.51, 42.25], [-4.64, 0.42, 42.0], [-3.1, 2.56, 41.97], [-3.64, 1.87, 40.08], [-5.65, 2.18, 40.06], [-4.13, 4.24, 40.24], [-6.56, 0.86, 38.42], [-4.49, 0.63, 38.42], [-2.98, 2.75, 38.42], [-3.59, 1.89, 36.67], [-5.67, 2.12, 36.67], [-4.18, 4.21, 36.67], [-6.56, 0.86, 34.91], [-4.49, 0.63, 34.91], [-2.98, 2.75, 34.91], [-3.59, 1.89, 33.15], [-5.67, 2.12, 33.15], [-4.18, 4.21, 33.15], [-6.56, 0.86, 31.39], [-4.49, 0.63, 31.39], [-2.98, 2.75, 31.39], [-3.72, 1.86, 29.72], [-5.73, 2.15, 29.58], [-4.21, 4.3, 29.6], [-6.63, 0.74, 27.67], [-4.46, 0.48, 27.87], [-3.08, 2.75, 27.97], [-3.72, 1.78, 26.28], [-5.73, 2.13, 26.43], [-3.82, 3.77, 25.76], [-6.84, 3.63, 43.5], [-0.01, 3.77, 43.82], [-7.57, 5.74, 43.77], [-0.83, 2.62, 42.25], [-7.62, 2.52, 42.0], [-6.09, 4.67, 41.97], [-6.63, 3.97, 40.08], [-8.63, 4.28, 40.06], [-7.12, 0.03, 40.24], [-0.58, 2.97, 38.42], [-7.47, 2.74, 38.42], [-5.97, 4.86, 38.42], [-6.58, 4.0, 36.67], [-8.65, 4.23, 36.67], [-7.17, 0.0, 36.67], [-0.58, 2.97, 34.91], [-7.47, 2.74, 34.91], [-5.97, 4.86, 34.91], [-6.58, 4.0, 33.15], [-8.65, 4.23, 33.15], [-7.17, 0.0, 33.15], [-0.58, 2.97, 31.39], [-7.47, 2.74, 31.39], [-5.97, 4.86, 31.39], [-6.59, 4.05, 29.67], [-8.7, 4.26, 29.59], [-6.97, 6.26, 29.61], [-0.78, 3.13, 27.93], [-7.76, 2.66, 27.74], [-5.95, 4.62, 27.77], [-6.98, 3.85, 26.16], [-0.09, 4.29, 26.03], [-6.84, 5.94, 25.85]], "relaxed_positions_A": [[-5.96, 6.31, 6.58], [-5.97, 3.15, 8.04], [-4.47, 6.31, 7.68], [-4.48, 1.96, 7.81], [-4.48, 4.33, 7.79], [-5.97, 6.31, 9.1], [-5.97, 3.16, 9.88], [-5.97, 6.31, 11.01], [-4.48, 3.15, 11.12], [-4.48, 5.07, 11.08], [-4.48, 1.24, 11.08], [-5.98, 3.16, 12.29], [-5.98, 0.0, 12.99], [-5.98, 3.16, 14.22], [-4.48, 0.0, 14.22], [-4.48, 1.93, 14.22], [-4.48, 4.39, 14.22], [-5.98, 0.0, 15.45], [-5.98, 3.16, 16.15], [-5.98, 0.0, 17.38], [-4.48, 3.16, 17.38], [-4.48, 5.08, 17.38], [-4.48, 1.23, 17.38], [-5.98, 3.16, 18.61], [-5.98, 0.0, 19.3], [-5.93, 3.18, 20.49], [-4.48, 0.02, 20.61], [-4.47, 1.92, 20.42], [-4.47, 4.43, 20.47], [-5.94, 6.28, 21.79], [-5.74, 3.04, 22.35], [-6.11, 6.19, 24.04], [-4.27, 3.39, 23.8], [-4.52, 5.25, 23.6], [-4.7, 1.28, 24.34], [-6.04, 3.59, 24.53], [-2.98, 6.31, 6.58], [-2.98, 3.15, 8.04], [-1.48, 6.31, 7.68], [-1.49, 1.96, 7.81], [-1.49, 4.33, 7.79], [-2.99, 6.31, 9.1], [-2.99, 3.16, 9.88], [-2.99, 6.31, 11.01], [-1.49, 3.15, 11.12], [-1.49, 5.07, 11.08], [-1.49, 1.24, 11.08], [-2.99, 3.16, 12.29], [-2.99, 0.0, 12.99], [-2.99, 3.16, 14.22], [-1.49, 0.0, 14.22], [-1.49, 1.93, 14.22], [-1.49, 4.39, 14.22], [-2.99, 0.0, 15.45], [-2.99, 3.16, 16.15], [-2.99, 0.0, 17.38], [-1.49, 3.16, 17.38], [-1.49, 5.08, 17.38], [-1.49, 1.23, 17.38], [-2.99, 3.16, 18.61], [-2.99, 0.0, 19.3], [-3.0, 3.16, 20.59], [-1.52, 0.01, 20.46], [-1.51, 1.92, 20.49], [-1.48, 4.41, 20.57], [-2.9, 0.13, 21.92], [-3.1, 3.2, 22.42], [-3.03, 6.32, 23.87], [-0.95, 2.92, 24.71], [-1.58, 4.79, 23.88], [-0.65, 0.58, 24.51], [-2.67, 1.98, 24.41], [-8.95, 6.31, 6.58], [-8.96, 3.15, 8.04], [-7.46, 6.31, 7.68], [-7.47, 1.96, 7.81], [-7.47, 4.33, 7.79], [-8.96, 6.31, 9.1], [-8.96, 3.16, 9.88], [-8.96, 6.31, 11.01], [-7.47, 3.15, 11.12], [-7.47, 5.07, 11.08], [-7.47, 1.24, 11.08], [0.0, 3.16, 12.29], [0.0, 0.0, 12.99], [0.0, 3.16, 14.22], [-7.47, 0.0, 14.22], [-7.47, 1.93, 14.22], [-7.47, 4.39, 14.22], [0.0, 0.0, 15.45], [0.0, 3.16, 16.15], [0.0, 0.0, 17.38], [-7.47, 3.16, 17.38], [-7.47, 5.08, 17.38], [-7.47, 1.23, 17.38], [0.0, 3.16, 18.61], [0.0, 0.0, 19.3], [-0.05, 3.13, 20.56], [-7.42, 6.32, 20.54], [-7.47, 1.94, 20.67], [-7.51, 4.37, 20.63], [-0.06, -0.02, 21.63], [-0.14, 2.96, 22.64], [-8.92, 5.74, 23.3], [-7.3, 2.75, 23.24], [-7.48, 4.73, 23.57], [-7.48, 0.88, 23.32], [-7.98, 2.52, 24.96], [-0.87, 5.73, 43.53], [-3.01, 5.88, 43.85], [-1.6, 1.52, 43.8], [-3.82, 4.72, 42.29], [-1.66, 4.63, 42.03], [-0.12, 0.45, 42.01], [-0.66, 6.07, 40.11], [-2.67, 0.07, 40.09], [-1.15, 2.13, 40.27], [-3.58, 5.07, 38.46], [-1.51, 4.84, 38.45], [-8.97, 0.64, 38.45], [-0.61, 6.1, 36.7], [-2.69, 0.01, 36.7], [-1.2, 2.1, 36.7], [-3.58, 5.07, 34.94], [-1.51, 4.84, 34.94], [-8.97, 0.64, 34.94], [-0.61, 6.1, 33.18], [-2.69, 0.01, 33.18], [-1.2, 2.1, 33.18], [-3.58, 5.07, 31.42], [-1.51, 4.84, 31.42], [-8.97, 0.64, 31.42], [-0.69, 6.15, 29.72], [-2.65, 0.14, 29.93], [-1.07, 2.05, 29.61], [-3.83, 4.82, 27.6], [-1.75, 5.01, 27.97], [-8.72, 0.27, 27.89], [-0.91, 6.16, 26.35], [-2.92, 6.19, 25.91], [-1.33, 1.9, 26.44], [-3.86, 1.52, 43.53], [-5.99, 1.66, 43.85], [-4.59, 3.63, 43.8], [-6.81, 0.51, 42.29], [-4.64, 0.41, 42.03], [-3.11, 2.56, 42.01], [-3.65, 1.86, 40.11], [-5.65, 2.17, 40.09], [-4.14, 4.23, 40.27], [-6.57, 0.86, 38.46], [-4.49, 0.63, 38.45], [-2.99, 2.75, 38.45], [-3.6, 1.89, 36.7], [-5.67, 2.12, 36.7], [-4.18, 4.21, 36.7], [-6.57, 0.86, 34.94], [-4.49, 0.63, 34.94], [-2.99, 2.75, 34.94], [-3.6, 1.89, 33.18], [-5.67, 2.12, 33.18], [-4.18, 4.21, 33.18], [-6.57, 0.86, 31.42], [-4.49, 0.63, 31.42], [-2.99, 2.75, 31.42], [-3.72, 1.85, 29.74], [-5.73, 2.15, 29.64], [-4.23, 4.31, 29.63], [-6.63, 0.74, 27.71], [-4.44, 0.49, 27.92], [-3.08, 2.78, 28.02], [-3.72, 1.79, 26.32], [-5.73, 2.13, 26.5], [-3.83, 3.77, 25.79], [-6.85, 3.63, 43.53], [-0.02, 3.77, 43.85], [-7.57, 5.73, 43.8], [-0.83, 2.62, 42.29], [-7.63, 2.52, 42.03], [-6.1, 4.66, 42.01], [-6.64, 3.97, 40.11], [-8.64, 4.28, 40.09], [-7.13, 0.02, 40.27], [-0.59, 2.96, 38.46], [-7.48, 2.73, 38.45], [-5.98, 4.85, 38.45], [-6.59, 4.0, 36.7], [-8.66, 4.23, 36.7], [-7.17, -0.0, 36.7], [-0.59, 2.96, 34.94], [-7.48, 2.73, 34.94], [-5.98, 4.85, 34.94], [-6.59, 4.0, 33.18], [-8.66, 4.23, 33.18], [-7.17, -0.0, 33.18], [-0.59, 2.96, 31.42], [-7.48, 2.73, 31.42], [-5.98, 4.85, 31.42], [-6.58, 4.04, 29.68], [-8.71, 4.27, 29.64], [-6.96, 6.26, 29.64], [-0.77, 3.15, 27.97], [-7.75, 2.67, 27.79], [-5.95, 4.63, 27.79], [-6.98, 3.83, 26.18], [-0.1, 4.28, 26.09], [-6.84, 5.95, 25.89]], "largest_force_eV_per_A": 0.021}, "notes_on_the_results": {"warnings": ["The joined cell has rearranged, moving an atom of H in MgH₂ by 1.3 Å, and another search could end elsewhere."]}, "run_times": ["structure search with the learned potential PET-MAD and D3 (207 atoms): 500 s on 16 vCPUs (AMD EPYC).", "r²SCAN+rVV10 potentials and edges of a bulk crystal in our DFT code, 2 runs (6 atoms): 4 s each on 16 vCPUs (AMD EPYC).", "HSE06 band edges of a bulk crystal in our DFT code, 2 runs (6 atoms): 4 to 7 s each on 16 vCPUs (AMD EPYC).", "r²SCAN+rVV10 relaxation of a slab in our DFT code, 3 runs (99 to 207 atoms): 46 to 473 s each on 16 vCPUs (AMD EPYC).", "r²SCAN+rVV10 single point of a slab in our DFT code, 3 runs (99 to 207 atoms): 36 to 307 s each on 16 vCPUs (AMD EPYC)."]}